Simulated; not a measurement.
{"material": "R-3c MgCO₃(10-14) on R-3c FeBO₃(10-14)", "family": "junctions of semiconductors and insulators", "design": {"substrate": "FeBO3", "film": "MgCO3", "fit": 1}, "method": "One abrupt interface between two stoichiometric slabs in vacuum, at 0 K, with the film strained to the substrate. Indices are on the axes of each space group's standard setting. Each crystal was relaxed beforehand in r²SCAN+rVV10 in VASP. The learned potential PET-MAD ranked its faces and endings, and with D3 chose the arrangement, and but for magnetic metals and some other magnets set the film's thinning and inner displacements and each slab's far face, which DFT holds as they are. r²SCAN+rVV10 in our DFT code (PAW, 480 eV, dipole correction) relaxed up to 6 Å on each side of the interface, and the same atoms of each slab alone, for up to three pairs of endings. The values are those of the pair with the highest work of separation less the cost of its two cuts, which is the potential's less what the bare slabs gain in DFT. Band edges are those of the unstrained bulk crystals in HSE06, plus any spin–orbit shift from r²SCAN in VASP, lined up by the atoms' potentials in each slab's middle, and followed to the interface along any field there.", "check_against_measurements": {"summary": "The valence offsets were compared with published measurements on 103 pairs, whatever face was measured, and the conduction offsets on 40, many of them derived from measured gaps. They were 0.91 and 0.93 eV off (root mean square). Half of the valence offsets were within 0.38 eV, but 19 missed by over 1 eV, and the worst by 3.9 eV. Sorted afterwards, those with a face that is said to be made neutral by a partly filled plane, or with a warning of a field, did no better than predicting no change, and those with a gap of over 6 eV were about 1.2 eV off. The work and the dipole are unchecked. About a fifth of the library was added after this comparison: most of its magnets, ordered alloys and semimetals, every crystal of over 24 atoms, and those with Pr, Nd or a noble gas.", "properties": {"valence offset": {"bar": "missed, with a mean error in a change of 0.92 eV, against a bar of 0.35 and 1.76 for predicting no change", "least_change_taken_as_resolved": "0.95 eV"}, "conduction offset": {"bar": "missed, with a mean error in a change of 0.70 eV, against a bar of 0.35 and 1.42 for predicting no change", "least_change_taken_as_resolved": "0.95 eV"}}}, "known_limit": "Our DFT code often warns that a k-mesh, which is shifted off Γ, lacks the crystal's symmetry. For 107 bulk crystals with that warning, the HSE06 gaps were within 0.1 eV of VASP's. Its effect on the slabs is untested.", "warnings": ["HSE06 can miss a magnet's gap by over 1 eV. It makes those of iron(III)'s and chromium(III)'s oxides too wide, and those of manganese(II)'s compounds too narrow.", "Nothing tests how far the two crystals would react in time, or whether this interface could be grown. Other faces, endings or oxygen contents can give very different values."], "substrate": {"formula": "FeBO3", "space_group": "R-3c", "lattice_lengths_A": [4.614, 4.614, 14.378], "face": "(10-14)", "cells_in_the_ending": 1, "outer_planes_before_relaxing": "O₂, Fe₂B₂O₂ at 0.8 Å, O₂ at 1.6 Å, O₂ at 2.7 Å", "on_the_relaxed_bare_face": "each element's outermost atom lies at a depth of 0.0 Å for O, 0.7 Å for B and 0.9 Å for Fe", "space_group_note": "The group is that without the spins. The cell was relaxed in a magnetic order of lower symmetry.", "hse06_gap_eV": 3.73, "r2scan_rvv10_gap_without_spin_orbit_coupling_eV": 1.78, "spin_orbit_coupling_included": false, "bare_ionisation_energy_eV": 8.47, "bare_electron_affinity_eV": 4.74}, "film": {"formula": "MgCO3", "space_group": "R-3c", "lattice_lengths_A": [4.619, 4.619, 14.78], "face": "(10-14)", "cells_in_the_ending": 1, "outer_planes_before_relaxing": "O₂, Mg₂C₂O₂ at 0.8 Å, O₂ at 1.5 Å, O₂ at 2.7 Å", "on_the_relaxed_bare_face": "each element's outermost atom lies at a depth of 0.0 Å for O, 0.7 Å for C and 0.9 Å for Mg", "note": "The lattice lengths are the unstrained crystal's, and the bare levels the strained film's.", "hse06_gap_eV": 7.15, "r2scan_rvv10_gap_without_spin_orbit_coupling_eV": 5.78, "spin_orbit_coupling_included": false, "bare_ionisation_energy_eV": 8.67, "bare_electron_affinity_eV": 1.52}, "fit": "1 cell of MgCO₃(10-14) on 1 of FeBO₃(10-14), with [1-210] along [1-210], in 33.1 Å² and 140 atoms; the film is strained by −0.1% and −1.3% in the plane and +1.2% along its normal", "values": {"valence_offset_eV": -0.69, "conduction_offset_eV": 2.73, "work_of_separation_J_per_m2": 1.69, "shortest_distance_across_A": 2.05, "interface_dipole_eV": -0.49, "alignment": "straddling (type I), with the lower conduction edge in FeBO₃ and the higher valence edge in FeBO₃"}, "standard_errors": {}, "definitions": {"valence_offset_eV": "The film's valence edge less the substrate's.", "conduction_offset_eV": "The film's conduction edge less the substrate's.", "work_of_separation_J_per_m2": "The energy to part the interface into two relaxed slabs, with the film still strained.", "shortest_distance_across_A": "The shortest distance between an atom of the substrate and one of the film.", "interface_dipole_eV": "How far joining raises the film's levels against the substrate's, from where a common vacuum level puts them."}, "search": ["the learned potential PET-MAD, with D3's dispersion, relaxed 32 placings, and has a work of separation of 1.67 J/m² for this one", "FeBO₃ ends, before relaxing and in one cell of its face, in O₂, Fe₂B₂O₂ at 0.8 Å, O₂ at 1.6 Å, O₂ at 2.7 Å", "MgCO₃ ends, before relaxing and in one cell of its face, in O₂, Mg₂C₂O₂ at 0.8 Å, O₂ at 1.5 Å, O₂ at 2.7 Å", "the potential has no spin, and was given Ga in place of Fe"], "other_endings": [], "bonding": "shortest distance across 2.05 Å (Mg–O, the film's atom first); contacts within 1.17 times their covalent radii and 0.7 Å of both atoms' shortest: Mg–O 6.0 per nm² at 2.05 Å, O–Fe 6.0 per nm² at 2.12 Å", "magnetism": ["bulk FeBO₃ is antiferromagnetic, with 4.1 µB on Fe, which came lowest from 6 collinear starts in VASP's r²SCAN before it was relaxed, by 56 meV for each magnetic atom; longer and non-collinear orders weren't tried, and the real crystal's may differ", "in our DFT code's spheres, which differ from VASP's, its magnetic atoms nearest the interface have 3.9 µB on Fe, against 3.8 µB on Fe at the bare face; inside the slab they have 3.9 µB on Fe", "FeBO₃'s cells are counted as magnetic ones, and its slab's moments needn't cancel", "with spins started as in the bulk, the joined cell has 0.0 µB, and its parts 0.0"], "moments_of_the_structures_atoms_bohr_magnetons": [-0.13, 0.13, 3.74, -3.74, 0.0, -0.0, -0.01, 0.01, 0.02, -0.02, 0.03, -0.03, 3.88, -3.88, -0.0, 0.0, -0.0, 0.0, 0.0, -0.0, -0.0, 0.0, 3.89, -3.89, 0.0, -0.0, 0.0, -0.0, -0.0, 0.0, -0.0, 0.0, 3.93, -3.93, -0.0, -0.0, -0.0, 0.0, 0.0, -0.0, 0.0, -0.0, 3.93, -3.93, -0.0, 0.0, -0.0, -0.0, -0.0, 0.0, -0.0, 0.0, 3.93, -3.93, 0.0, -0.0, 0.0, -0.0, 0.01, -0.01, 0.01, -0.01, 3.92, -3.92, -0.0, 0.0, 0.0, -0.0, -0.09, 0.09, 0.0, -0.0, -0.0, 0.0, -0.0, 0.0, -0.0, 0.0, -0.0, 0.0, 0.0, 0.0, -0.0, 0.0, 0.0, -0.0, 0.0, 0.0, 0.0, 0.0, -0.0, 0.0, 0.0, -0.0, 0.0, -0.0, 0.0, -0.0, 0.0, 0.0, 0.0, 0.0, -0.0, -0.0, -0.0, -0.0, -0.0, 0.0, 0.0, 0.0, 0.0, 0.0, -0.0, 0.0, -0.0, 0.0, 0.0, -0.0, -0.0, 0.0, -0.0, 0.0, 0.0, -0.0, 0.0, -0.0, -0.0, 0.0, 0.0, -0.0, 0.0, -0.01, 0.0, -0.0, -0.0, 0.0, -0.0, 0.0, -0.04, 0.04], "structure": {"cell_A": [[4.614, 0.0, 0.0], [0.0, 7.166, 0.0], [0.0, 0.0, 50.4]], "symbols": "O O Fe Fe B B O O O O O O Fe Fe B B O O O O O O Fe Fe B B O O O O O O Fe Fe B B O O O O O O Fe Fe B B O O O O O O Fe Fe B B O O O O O O Fe Fe B B O O O O O O Mg Mg C C O O O O O O Mg Mg C C O O O O O O Mg Mg C C O O O O O O Mg Mg C C O O O O O O Mg Mg C C O O O O O O Mg Mg C C O O O O O O Mg Mg C C O O O O", "substrate_atoms": 70, "positions_from_the_learned_potential_A": [[1.5, 4.49, 6.92], [3.11, 0.9, 6.92], [4.53, 0.07, 7.8], [0.09, 3.65, 7.8], [2.39, 1.81, 7.59], [2.23, 5.39, 7.59], [0.98, 1.83, 7.56], [3.63, 5.41, 7.56], [3.05, 2.76, 8.42], [1.57, 6.35, 8.42], [3.91, 0.35, 9.6], [0.71, 3.93, 9.6], [2.33, 3.04, 10.3], [2.28, 6.63, 10.3], [4.61, 4.84, 10.35], [0.0, 1.26, 10.35], [3.24, 4.85, 10.3], [1.38, 1.27, 10.3], [0.69, 5.75, 11.12], [3.92, 2.17, 11.12], [1.62, 3.35, 12.15], [3.0, 6.94, 12.15], [0.0, 6.03, 12.95], [0.0, 2.45, 12.95], [2.31, 0.66, 12.95], [2.31, 4.24, 12.95], [0.93, 0.66, 12.95], [3.69, 4.24, 12.95], [3.0, 1.55, 13.74], [1.62, 5.13, 13.74], [3.92, 6.32, 14.82], [0.69, 2.74, 14.82], [2.31, 1.84, 15.62], [2.31, 5.42, 15.62], [0.0, 3.63, 15.62], [0.0, 0.05, 15.62], [3.24, 3.63, 15.62], [1.38, 0.05, 15.62], [0.69, 4.52, 16.42], [3.92, 0.93, 16.42], [1.62, 2.13, 17.49], [3.0, 5.71, 17.49], [0.0, 4.81, 18.29], [0.0, 1.23, 18.29], [2.31, 6.6, 18.29], [2.31, 3.02, 18.29], [0.93, 6.6, 18.29], [3.69, 3.02, 18.29], [3.0, 0.32, 19.09], [1.62, 3.9, 19.09], [3.92, 5.1, 20.12], [0.69, 1.51, 20.12], [2.3, 0.62, 20.92], [2.31, 4.2, 20.92], [4.61, 2.41, 20.91], [0.0, 5.99, 20.91], [3.23, 2.41, 20.92], [1.38, 5.99, 20.92], [0.69, 3.31, 21.68], [3.92, 6.89, 21.69], [1.6, 0.9, 22.76], [3.01, 4.49, 22.76], [0.04, 3.6, 23.51], [4.57, 0.02, 23.51], [2.33, 5.41, 23.54], [2.28, 1.83, 23.54], [0.94, 5.4, 23.57], [3.67, 1.82, 23.57], [3.02, 6.3, 24.3], [1.59, 2.72, 24.31], [3.89, 1.36, 43.48], [0.72, 4.94, 43.48], [2.27, 5.92, 42.62], [2.35, 2.34, 42.62], [0.04, 4.14, 42.79], [4.58, 0.56, 42.8], [3.35, 4.14, 42.85], [1.26, 0.56, 42.85], [0.62, 3.29, 41.99], [3.99, 6.88, 41.99], [1.65, 5.62, 40.71], [2.96, 2.03, 40.71], [0.02, 3.02, 40.0], [4.6, 6.6, 40.0], [2.31, 1.22, 39.96], [2.3, 4.8, 39.96], [1.03, 1.22, 39.99], [3.58, 4.8, 39.99], [2.95, 0.41, 39.2], [1.67, 4.0, 39.2], [3.96, 2.7, 38.03], [0.65, 6.28, 38.03], [2.31, 0.14, 37.23], [2.31, 3.73, 37.23], [0.01, 5.52, 37.22], [4.61, 1.94, 37.23], [3.33, 5.52, 37.22], [1.28, 1.94, 37.23], [0.66, 4.75, 36.42], [3.96, 1.17, 36.42], [1.65, 6.97, 35.28], [2.96, 3.38, 35.28], [0.0, 4.41, 34.48], [0.0, 0.83, 34.48], [2.31, 2.62, 34.48], [2.3, 6.2, 34.48], [1.02, 2.62, 34.48], [3.59, 6.2, 34.48], [2.96, 1.85, 33.68], [1.65, 5.44, 33.68], [3.96, 4.07, 32.53], [0.65, 0.48, 32.53], [2.31, 1.51, 31.73], [2.31, 5.09, 31.73], [0.01, 6.88, 31.73], [4.61, 3.3, 31.73], [3.33, 6.88, 31.73], [1.28, 3.3, 31.73], [0.66, 6.12, 30.93], [3.96, 2.54, 30.93], [1.67, 1.24, 29.75], [2.95, 4.83, 29.75], [0.0, 5.82, 28.97], [4.61, 2.24, 28.97], [2.31, 4.03, 28.98], [2.3, 0.44, 28.98], [1.03, 4.03, 28.98], [3.59, 0.44, 28.98], [2.95, 3.23, 28.2], [1.67, 6.81, 28.2], [3.96, 5.53, 27.01], [0.65, 1.94, 27.01], [2.28, 2.95, 26.2], [2.33, 6.53, 26.2], [4.61, 1.16, 26.23], [0.01, 4.74, 26.23], [3.34, 1.16, 26.25], [1.28, 4.74, 26.26], [0.64, 0.36, 25.45], [3.97, 3.94, 25.45]], "relaxed_positions_A": [[1.5, 4.49, 6.92], [3.11, 0.9, 6.92], [4.53, 0.07, 7.8], [0.09, 3.65, 7.8], [2.39, 1.81, 7.59], [2.23, 5.39, 7.59], [0.98, 1.83, 7.56], [3.63, 5.41, 7.56], [3.05, 2.76, 8.42], [1.57, 6.35, 8.42], [3.91, 0.35, 9.6], [0.71, 3.93, 9.6], [2.33, 3.04, 10.3], [2.28, 6.63, 10.3], [4.61, 4.84, 10.35], [0.0, 1.26, 10.35], [3.24, 4.85, 10.3], [1.38, 1.27, 10.3], [0.69, 5.75, 11.12], [3.92, 2.17, 11.12], [1.62, 3.35, 12.15], [3.0, 6.94, 12.15], [0.0, 6.03, 12.95], [0.0, 2.45, 12.95], [2.31, 0.66, 12.95], [2.31, 4.24, 12.95], [0.93, 0.66, 12.95], [3.69, 4.24, 12.95], [3.0, 1.55, 13.74], [1.62, 5.13, 13.74], [3.92, 6.32, 14.82], [0.69, 2.74, 14.82], [2.31, 1.84, 15.62], [2.31, 5.42, 15.62], [0.0, 3.63, 15.62], [0.0, 0.05, 15.62], [3.24, 3.63, 15.62], [1.38, 0.05, 15.62], [0.69, 4.52, 16.42], [3.92, 0.93, 16.42], [1.62, 2.13, 17.49], [3.0, 5.71, 17.49], [0.0, 4.81, 18.29], [0.0, 1.23, 18.29], [2.31, 6.6, 18.29], [2.31, 3.02, 18.29], [0.93, 6.6, 18.29], [3.69, 3.02, 18.29], [3.0, 0.32, 19.09], [1.62, 3.9, 19.09], [3.92, 5.1, 20.17], [0.69, 1.52, 20.17], [2.29, 0.61, 20.98], [2.31, 4.19, 20.98], [4.6, 2.4, 20.97], [-0.0, 5.99, 20.96], [3.23, 2.4, 20.98], [1.38, 5.98, 20.97], [0.69, 3.29, 21.76], [3.92, 6.87, 21.76], [1.61, 0.9, 22.85], [3.0, 4.48, 22.86], [0.03, 3.58, 23.63], [4.57, -0.0, 23.63], [2.32, 5.38, 23.66], [2.29, 1.8, 23.65], [0.94, 5.38, 23.68], [3.67, 1.8, 23.67], [3.0, 6.26, 24.44], [1.61, 2.69, 24.44], [3.89, 1.38, 43.62], [0.71, 4.96, 43.62], [2.26, 5.94, 42.76], [2.34, 2.35, 42.76], [0.03, 4.16, 42.93], [4.57, 0.58, 42.93], [3.35, 4.16, 42.98], [1.25, 0.58, 42.99], [0.62, 3.31, 42.13], [3.99, 6.89, 42.13], [1.64, 5.63, 40.85], [2.96, 2.05, 40.85], [0.01, 3.04, 40.14], [4.59, 6.62, 40.14], [2.31, 1.24, 40.1], [2.3, 4.82, 40.1], [1.03, 1.24, 40.13], [3.58, 4.82, 40.13], [2.94, 0.43, 39.33], [1.66, 4.01, 39.33], [3.95, 2.72, 38.16], [0.65, 6.3, 38.16], [2.3, 0.16, 37.36], [2.3, 3.74, 37.36], [-0.0, 5.54, 37.36], [4.6, 1.95, 37.36], [3.32, 5.54, 37.36], [1.28, 1.95, 37.36], [0.65, 4.77, 36.56], [3.95, 1.19, 36.56], [1.65, 6.98, 35.42], [2.95, 3.4, 35.42], [-0.01, 4.43, 34.62], [-0.01, 0.84, 34.62], [2.31, 2.64, 34.61], [2.3, 6.22, 34.62], [1.02, 2.63, 34.61], [3.58, 6.22, 34.62], [2.96, 1.87, 33.81], [1.65, 5.46, 33.81], [3.95, 4.08, 32.67], [0.65, 0.5, 32.67], [2.3, 1.53, 31.87], [2.3, 5.11, 31.87], [-0.0, 6.9, 31.87], [4.6, 3.32, 31.87], [3.32, 6.9, 31.86], [1.28, 3.32, 31.87], [0.65, 6.14, 31.07], [3.95, 2.56, 31.07], [1.66, 1.25, 29.89], [2.95, 4.83, 29.89], [-0.0, 5.82, 29.12], [4.61, 2.24, 29.12], [2.31, 4.03, 29.12], [2.3, 0.45, 29.11], [1.02, 4.03, 29.12], [3.59, 0.45, 29.12], [2.95, 3.23, 28.34], [1.66, 6.82, 28.34], [3.96, 5.52, 27.15], [0.64, 1.94, 27.15], [2.28, 2.94, 26.36], [2.33, 6.52, 26.36], [4.61, 1.14, 26.39], [-0.0, 4.72, 26.38], [3.33, 1.15, 26.4], [1.27, 4.74, 26.4], [0.65, 0.34, 25.61], [3.96, 3.92, 25.61]], "largest_force_eV_per_A": 0.221}, "run_times": ["structure search with the learned potential PET-MAD and D3 (140 atoms): 679 s on 16 vCPUs (AMD EPYC).", "r²SCAN+rVV10 potentials and edges of a bulk crystal in our DFT code, 2 runs (10 atoms): 5 to 12 s each on 16 vCPUs (AMD EPYC).", "HSE06 band edges of a bulk crystal in our DFT code, 2 runs (10 atoms): 7 to 19 s each on 16 vCPUs (AMD EPYC).", "r²SCAN+rVV10 relaxation of a slab in our DFT code, 3 runs (70 to 140 atoms): 44 to 1,371 s each on 16 vCPUs (AMD EPYC).", "r²SCAN+rVV10 single point of a slab in our DFT code, 3 runs (70 to 140 atoms): 36 to 320 s each on 16 vCPUs (AMD EPYC, Intel Xeon)."]}